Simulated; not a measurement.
{"material": "P6₂22 NbGe₂(10-11) on Pca2₁ ZrO₂(100)", "family": "metals on semiconductors and insulators", "design": {"substrate": "ZrO2 Pca2_1", "film": "NbGe2", "fit": 1}, "method": "One abrupt interface between two stoichiometric slabs in vacuum, at 0 K, with the film strained to the substrate. Indices are on the axes of each space group's standard setting. Each crystal was relaxed beforehand in r²SCAN+rVV10 in VASP. The learned potential PET-MAD ranked its faces and endings, and with D3 chose the arrangement, and but for magnetic metals and some other magnets set the film's thinning and inner displacements and each slab's far face, which DFT holds as they are. r²SCAN+rVV10 in our DFT code (PAW, 480 eV, dipole correction) relaxed up to 6 Å on each side of the interface, and the same atoms of each slab alone, for up to three pairs of endings. The values are those of the pair with the highest work of separation less the cost of its two cuts, which is the potential's less what the bare slabs gain in DFT. Band edges are those of the unstrained bulk crystals in HSE06, plus any spin–orbit shift from r²SCAN in VASP, lined up by the atoms' potentials in each slab's middle, and followed to the interface along any field there.", "check_against_measurements": {"summary": "The barriers were compared with published measurements on 249 pairs, whatever face was measured and with a pair's two barriers related by its measured gap, and were 0.45 eV off for electrons and 0.53 for holes (root mean square), with the largest misses on wide gaps. Their differences between two substrates under one metal beat predicting none, though for electrons only narrowly without the gaps of over 5 eV, but those between two metals on one substrate didn't: they were 0.44 eV off against 0.38, though 70% of those measured at 0.2 eV or more had the right sign. The works were compared with those of 62 pairs, mostly from liquid drops on ceramics or glass and then raised by 28% (the median by which the solid metals' calculated surface energies exceed their liquids' measured surface tensions), and were 0.76 J/m² too high on average, most of all on nitrides, SiC and diamond, and their differences were worse than predicting none (1.04 against 0.54 J/m²). The dipole is unchecked. Where two metals' barriers were calculated to differ by 0.65 eV or more, the measured difference was typically a third of that, so a ranking of metals is the calculation's, and may not hold in real contacts. The 25 electron barriers that were calculated at 0.6 eV or less, with 1.5 eV or more for holes, were 0.5 eV too low on average. About a fifth of the library was added after this comparison: most of its magnets, ordered alloys and semimetals, every crystal of over 24 atoms, and those with Pr, Nd or a noble gas. Eleven electron barriers with those metals, seven of them Cr's, were then 0.77 eV off, or 0.43 without Cr on BN, which was 2.2 eV too low. Three more were stopped unfinished.", "properties": {"electron barrier": {"bar": "missed, with an error in a change of substrate of 0.63 eV, against a bar of 0.40 and 1.31 for predicting no change", "least_change_taken_as_resolved": "0.65 eV"}, "hole barrier": {"bar": "missed, with an error in a change of substrate of 0.80 eV, against a bar of 0.40 and 1.71 for predicting no change", "least_change_taken_as_resolved": "0.8 eV"}}, "failed": {"a barrier's change between two metals on one substrate": "an error of 0.44 eV, against a bar of 0.40 and 0.38 for predicting no change", "work of separation": "an error in a change of 1.04 J/m², against a bar of 0.45 and 0.54 for predicting no change"}}, "known_limit": "Against measurements of liquid metals on crystals with a gap, this method's works of separation did worse than predicting no change. They are those of ideal, clean faces, and can be many times the measured ones, above all on diamond, SiC and nitrides.", "warnings": ["Nothing tests how far the two crystals would react in time, or whether this interface could be grown. Other faces, endings or oxygen contents can give very different values."], "caution": "Some of these results are doubtful; see the notes after them.", "substrate": {"formula": "ZrO2", "space_group": "Pca2_1", "lattice_lengths_A": [5.272, 5.064, 5.085], "face": "(100)", "cells_in_the_ending": 1, "outer_planes_before_relaxing": "O, O at 0.5 Å, Zr at 1.1 Å, Zr at 1.4 Å (the cut goes through a plane of O₂, and leaves it partly filled, with O)", "on_the_relaxed_bare_face": "each element's outermost atom lies at a depth of 0.0 Å for O and 0.9 Å for Zr", "hse06_gap_eV": 5.5, "r2scan_rvv10_gap_without_spin_orbit_coupling_eV": 4.39, "spin_orbit_coupling_included": true, "bare_ionisation_energy_eV": 8.54, "bare_electron_affinity_eV": 3.04}, "film": {"formula": "NbGe2", "space_group": "P6_222", "lattice_lengths_A": [4.957, 4.957, 6.768], "face": "(10-11)", "cells_in_the_ending": 1, "outer_planes_before_relaxing": "Ge, NbGe at 0.6 Å, Nb at 1.2 Å, NbGe at 1.8 Å", "on_the_relaxed_bare_face": "each element's outermost atom lies at a depth of 0.0 Å for Ge and 0.7 Å for Nb", "note": "The lattice lengths are the unstrained crystal's, and the bare levels the strained film's.", "bare_work_function_eV": 4.62}, "fit": "2 cells of NbGe₂(10-11) on 3 of ZrO₂(100), with [1-210] along [010], in 77.3 Å² and 198 atoms; the film is strained by +2.2% and −4.8% in the plane and +1.3% along its normal", "values": {"electron_barrier_eV": 1.82, "hole_barrier_eV": 3.68, "work_of_separation_J_per_m2": 1.18, "shortest_distance_across_A": 2.03, "interface_dipole_eV": -0.24}, "standard_errors": {}, "definitions": {"electron_barrier_eV": "The substrate's conduction edge less the Fermi level.", "hole_barrier_eV": "The Fermi level less the substrate's valence edge.", "work_of_separation_J_per_m2": "The energy to part the interface into two relaxed slabs, with the film still strained.", "shortest_distance_across_A": "The shortest distance between an atom of the substrate and one of the film.", "interface_dipole_eV": "How far joining raises the film's levels against the substrate's, from where a common vacuum level puts them."}, "search": ["the learned potential PET-MAD, with D3's dispersion, relaxed 96 placings of 3 pairs of endings, and has a work of separation of 1.25 J/m² for this one", "ZrO₂ ends, before relaxing and in one cell of its face, in O, O at 0.5 Å, Zr at 1.1 Å, Zr at 1.4 Å (the cut goes through a plane of O₂, and leaves it partly filled, with O)", "NbGe₂ ends, before relaxing and in one cell of its face, in Ge, NbGe at 0.6 Å, Nb at 1.2 Å, NbGe at 1.8 Å", "NbGe₂ is chiral, and the search may have laid it in either hand"], "other_endings": ["in the same DFT with NbGe₂ ending in Ge, Ge at 0.6 Å, NbGe at 1.2 Å, Nb at 1.8 Å (the cut goes through a plane of Ge₂, and leaves it partly filled, with Ge), which ranks 0.26 J/m² behind: electron barrier 1.53 eV, hole barrier 3.97 eV, dipole −0.05 eV and work of separation 0.86 J/m², with a bare work function of 4.52 eV for NbGe₂ and Ge–O nearest across (its joined cell's furthest atom, of Ge, moved 0.99 Å)", "in the same DFT with NbGe₂ ending in Ge₂, Ge at 0.6 Å, NbGe at 1.2 Å, Nb at 1.8 Å, which ranks 0.57 J/m² behind: electron barrier 1.22 eV, hole barrier 4.28 eV, dipole +0.66 eV and work of separation 0.57 J/m², with a bare work function of 4.92 eV for NbGe₂ and Ge–O nearest across (its joined cell's furthest atom, of O, moved 0.74 Å)"], "bonding": "shortest distance across 2.03 Å (Nb–O, the film's atom first); contacts within 1.17 times their covalent radii and 0.7 Å of both atoms' shortest: Nb–O 6.5 per nm² at 2.03–2.45 Å, Ge–Zr 9.1 per nm² at 2.81–3.43 Å", "structure": {"cell_A": [[5.064, 0.0, 0.0], [0.0, 15.256, 0.0], [0.0, 0.0, 46.08]], "symbols": "O O Zr Zr O O O O Zr Zr O O O O Zr Zr O O O O Zr Zr O O O O Zr Zr O O O O Zr Zr O O O O Zr Zr O O O O Zr Zr O O O O Zr Zr O O O O Zr Zr O O O O Zr Zr O O O O Zr Zr O O O O Zr Zr O O O O Zr Zr O O O O Zr Zr O O O O Zr Zr O O O O Zr Zr O O O O Zr Zr O O O O Zr Zr O O O O Zr Zr O O O O Zr Zr O O Ge Ge Ge Ge Nb Nb Nb Ge Ge Ge Ge Ge Ge Nb Nb Nb Ge Ge Ge Ge Ge Ge Nb Nb Nb Ge Ge Ge Ge Ge Ge Nb Nb Nb Ge Ge Ge Ge Ge Ge Nb Nb Nb Ge Ge Ge Ge Ge Ge Nb Nb Nb Ge Ge Ge Ge Ge Ge Nb Nb Nb Ge Ge Ge Ge Ge Ge Nb Nb Nb Ge Ge", "substrate_atoms": 126, "positions_from_the_learned_potential_A": [[0.03, 3.84, 6.53], [2.51, 1.14, 6.71], [1.22, 2.55, 7.48], [3.83, 15.21, 7.63], [2.74, 3.48, 8.33], [0.1, 1.27, 8.59], [0.11, 3.8, 9.12], [2.77, 0.86, 9.45], [3.85, 2.54, 10.07], [1.19, 15.24, 10.36], [2.21, 3.31, 10.96], [4.89, 1.26, 11.37], [4.88, 3.8, 11.7], [2.17, 0.71, 12.17], [1.18, 2.55, 12.7], [3.88, 0.01, 13.03], [2.89, 3.25, 13.56], [0.19, 1.27, 14.09], [0.19, 3.81, 14.28], [2.89, 0.71, 14.8], [3.88, 2.55, 15.34], [1.18, 0.01, 15.66], [2.17, 3.25, 16.2], [4.87, 1.27, 16.73], [4.87, 3.81, 16.91], [2.17, 0.71, 17.44], [1.18, 2.55, 17.97], [3.88, 0.01, 18.3], [2.89, 3.25, 18.84], [0.18, 1.26, 19.35], [0.19, 3.8, 19.61], [2.86, 0.76, 20.06], [3.86, 2.54, 20.62], [1.21, 15.25, 20.92], [2.36, 3.49, 21.65], [4.98, 1.27, 21.91], [4.93, 3.77, 22.27], [2.39, 1.01, 22.63], [1.18, 2.5, 23.34], [3.92, 0.08, 23.49], [2.28, 3.79, 24.42], [0.29, 1.06, 24.51], [0.03, 8.92, 6.53], [2.51, 6.23, 6.71], [1.22, 7.64, 7.48], [3.83, 5.04, 7.63], [2.74, 8.57, 8.33], [0.1, 6.35, 8.59], [0.11, 8.89, 9.12], [2.77, 5.95, 9.45], [3.85, 7.63, 10.07], [1.19, 5.06, 10.36], [2.21, 8.4, 10.96], [4.89, 6.35, 11.37], [4.88, 8.89, 11.7], [2.17, 5.79, 12.17], [1.18, 7.64, 12.7], [3.88, 5.09, 13.03], [2.89, 8.34, 13.56], [0.19, 6.36, 14.09], [0.19, 8.9, 14.28], [2.89, 5.79, 14.8], [3.88, 7.64, 15.34], [1.18, 5.09, 15.66], [2.17, 8.34, 16.2], [4.87, 6.36, 16.73], [4.87, 8.9, 16.91], [2.17, 5.79, 17.44], [1.18, 7.64, 17.97], [3.88, 5.09, 18.3], [2.89, 8.34, 18.84], [0.18, 6.35, 19.33], [0.17, 8.9, 19.59], [2.85, 5.85, 20.05], [3.85, 7.64, 20.61], [1.18, 5.12, 20.9], [2.19, 8.43, 21.46], [4.88, 6.34, 21.88], [4.89, 8.95, 22.31], [2.22, 6.0, 22.67], [1.2, 7.66, 23.24], [3.77, 5.0, 23.39], [2.75, 8.57, 24.11], [0.02, 6.26, 24.35], [0.03, 14.01, 6.53], [2.51, 11.32, 6.71], [1.22, 12.73, 7.48], [3.83, 10.12, 7.63], [2.74, 13.66, 8.33], [0.1, 11.44, 8.59], [0.11, 13.97, 9.12], [2.77, 11.03, 9.45], [3.85, 12.71, 10.07], [1.19, 10.15, 10.36], [2.21, 13.48, 10.96], [4.89, 11.43, 11.37], [4.88, 13.97, 11.7], [2.17, 10.88, 12.17], [1.18, 12.72, 12.7], [3.88, 10.18, 13.03], [2.89, 13.42, 13.56], [0.19, 11.44, 14.09], [0.19, 13.98, 14.28], [2.89, 10.88, 14.8], [3.88, 12.72, 15.34], [1.18, 10.18, 15.66], [2.17, 13.42, 16.2], [4.87, 11.44, 16.73], [4.87, 13.98, 16.91], [2.17, 10.88, 17.44], [1.18, 12.72, 17.97], [3.88, 10.18, 18.3], [2.89, 13.42, 18.84], [0.19, 11.44, 19.37], [0.17, 13.97, 19.64], [2.87, 10.93, 20.07], [3.86, 12.69, 20.64], [1.16, 10.19, 20.9], [2.26, 13.53, 21.57], [4.93, 11.45, 22.0], [4.94, 13.98, 22.39], [2.27, 11.02, 22.62], [1.2, 12.6, 23.33], [3.81, 10.19, 23.62], [2.56, 13.88, 24.19], [4.56, 11.95, 24.66], [3.2, 0.98, 39.51], [3.44, 13.65, 39.55], [1.83, 11.27, 39.02], [0.69, 14.23, 38.43], [0.72, 1.53, 38.25], [4.49, 12.03, 37.67], [3.25, 14.92, 37.0], [0.73, 9.85, 37.13], [1.91, 12.72, 36.57], [3.22, 10.57, 35.86], [0.7, 0.36, 35.91], [4.48, 13.45, 35.26], [3.29, 1.11, 34.69], [0.72, 11.32, 34.62], [1.96, 14.2, 34.04], [3.26, 9.46, 33.44], [3.28, 12.04, 33.4], [4.48, 14.92, 32.83], [0.7, 12.76, 32.2], [0.7, 10.2, 32.21], [1.94, 0.41, 31.58], [3.27, 10.92, 31.04], [3.26, 13.5, 31.0], [4.5, 1.11, 30.38], [0.72, 11.66, 29.79], [0.75, 14.23, 29.66], [4.46, 9.49, 29.2], [3.24, 14.93, 28.5], [3.23, 12.38, 28.6], [1.91, 10.2, 27.99], [0.81, 13.14, 27.14], [0.68, 0.42, 27.33], [4.48, 11.01, 26.75], [3.29, 13.62, 26.11], [3.05, 0.98, 26.15], [2.0, 11.2, 25.69], [0.67, 8.61, 39.51], [0.91, 6.02, 39.55], [4.36, 3.64, 39.02], [3.23, 6.6, 38.43], [3.26, 9.16, 38.25], [1.96, 4.41, 37.67], [0.72, 7.29, 37.0], [3.26, 2.22, 37.13], [4.44, 5.1, 36.57], [0.69, 2.95, 35.86], [3.23, 7.99, 35.91], [1.94, 5.83, 35.26], [0.75, 8.74, 34.69], [3.26, 3.69, 34.62], [4.5, 6.57, 34.04], [0.72, 1.84, 33.44], [0.75, 4.42, 33.4], [1.95, 7.29, 32.83], [3.23, 5.13, 32.2], [3.23, 2.57, 32.21], [4.47, 8.04, 31.58], [0.74, 3.28, 31.02], [0.74, 5.86, 31.01], [1.97, 8.75, 30.42], [3.27, 4.0, 29.76], [3.29, 6.58, 29.68], [1.92, 1.85, 29.14], [0.7, 7.35, 28.58], [0.73, 4.76, 28.58], [4.47, 2.58, 27.9], [3.3, 5.55, 27.04], [3.22, 8.06, 27.43], [2.06, 3.37, 26.68], [0.73, 6.24, 26.25], [0.37, 8.76, 25.93], [4.73, 3.72, 25.68]], "relaxed_positions_A": [[0.03, 3.84, 6.53], [2.51, 1.14, 6.71], [1.22, 2.55, 7.48], [3.83, 15.21, 7.63], [2.74, 3.48, 8.33], [0.1, 1.27, 8.59], [0.11, 3.8, 9.12], [2.77, 0.86, 9.45], [3.85, 2.54, 10.07], [1.19, 15.24, 10.36], [2.21, 3.31, 10.96], [4.89, 1.26, 11.37], [4.88, 3.8, 11.7], [2.17, 0.71, 12.17], [1.18, 2.55, 12.7], [3.88, 0.01, 13.03], [2.89, 3.25, 13.56], [0.19, 1.27, 14.09], [0.19, 3.81, 14.28], [2.89, 0.71, 14.8], [3.88, 2.55, 15.34], [1.18, 0.01, 15.66], [2.17, 3.25, 16.2], [4.87, 1.27, 16.73], [4.87, 3.81, 16.91], [2.17, 0.71, 17.44], [1.18, 2.55, 17.97], [3.88, 0.01, 18.3], [2.89, 3.25, 18.84], [0.2, 1.26, 19.32], [0.19, 3.8, 19.61], [2.87, 0.77, 20.04], [3.87, 2.54, 20.64], [1.23, 15.26, 20.94], [2.39, 3.52, 21.65], [4.98, 1.29, 21.9], [4.96, 3.8, 22.28], [2.4, 1.04, 22.6], [1.18, 2.5, 23.37], [3.91, 0.08, 23.47], [2.24, 3.86, 24.41], [0.32, 0.98, 24.45], [0.03, 8.92, 6.53], [2.51, 6.23, 6.71], [1.22, 7.64, 7.48], [3.83, 5.04, 7.63], [2.74, 8.57, 8.33], [0.1, 6.35, 8.59], [0.11, 8.89, 9.12], [2.77, 5.95, 9.45], [3.85, 7.63, 10.07], [1.19, 5.06, 10.36], [2.21, 8.4, 10.96], [4.89, 6.35, 11.37], [4.88, 8.89, 11.7], [2.17, 5.79, 12.17], [1.18, 7.64, 12.7], [3.88, 5.09, 13.03], [2.89, 8.34, 13.56], [0.19, 6.36, 14.09], [0.19, 8.9, 14.28], [2.89, 5.79, 14.8], [3.88, 7.64, 15.34], [1.18, 5.09, 15.66], [2.17, 8.34, 16.2], [4.87, 6.36, 16.73], [4.87, 8.9, 16.91], [2.17, 5.79, 17.44], [1.18, 7.64, 17.97], [3.88, 5.09, 18.3], [2.89, 8.34, 18.84], [0.19, 6.35, 19.31], [0.17, 8.91, 19.59], [2.86, 5.86, 20.03], [3.86, 7.63, 20.63], [1.2, 5.13, 20.93], [2.21, 8.45, 21.45], [4.91, 6.36, 21.86], [4.94, 8.98, 22.35], [2.27, 6.03, 22.64], [1.23, 7.66, 23.26], [3.78, 4.99, 23.42], [2.81, 8.57, 24.06], [0.04, 6.26, 24.33], [0.03, 14.01, 6.53], [2.51, 11.32, 6.71], [1.22, 12.73, 7.48], [3.83, 10.12, 7.63], [2.74, 13.66, 8.33], [0.1, 11.44, 8.59], [0.11, 13.97, 9.12], [2.77, 11.03, 9.45], [3.85, 12.71, 10.07], [1.19, 10.15, 10.36], [2.21, 13.48, 10.96], [4.89, 11.43, 11.37], [4.88, 13.97, 11.7], [2.17, 10.88, 12.17], [1.18, 12.72, 12.7], [3.88, 10.18, 13.03], [2.89, 13.42, 13.56], [0.19, 11.44, 14.09], [0.19, 13.98, 14.28], [2.89, 10.88, 14.8], [3.88, 12.72, 15.34], [1.18, 10.18, 15.66], [2.17, 13.42, 16.2], [4.87, 11.44, 16.73], [4.87, 13.98, 16.91], [2.17, 10.88, 17.44], [1.18, 12.72, 17.97], [3.88, 10.18, 18.3], [2.89, 13.42, 18.84], [0.19, 11.44, 19.34], [0.18, 13.98, 19.62], [2.88, 10.93, 20.06], [3.88, 12.7, 20.65], [1.17, 10.19, 20.92], [2.29, 13.56, 21.56], [4.94, 11.47, 21.99], [4.98, 13.99, 22.36], [2.27, 11.06, 22.61], [1.2, 12.63, 23.37], [3.79, 10.23, 23.61], [2.63, 13.84, 24.16], [4.57, 11.96, 24.68], [3.18, 0.84, 39.52], [3.42, 13.5, 39.57], [1.81, 11.12, 39.03], [0.68, 14.08, 38.44], [0.71, 1.38, 38.26], [4.47, 11.89, 37.69], [3.23, 14.77, 37.02], [0.71, 9.7, 37.14], [1.89, 12.58, 36.58], [3.2, 10.43, 35.87], [0.68, 0.21, 35.92], [4.46, 13.31, 35.28], [3.27, 0.96, 34.7], [0.71, 11.17, 34.63], [1.95, 14.05, 34.05], [3.24, 9.32, 33.45], [3.26, 11.9, 33.41], [4.46, 14.77, 32.85], [0.68, 12.61, 32.21], [0.68, 10.05, 32.23], [1.92, 0.26, 31.59], [3.28, 10.75, 31.04], [3.25, 13.34, 30.99], [4.46, 0.94, 30.39], [0.74, 11.48, 29.79], [0.75, 14.05, 29.68], [4.45, 9.3, 29.22], [3.23, 14.76, 28.51], [3.23, 12.21, 28.6], [1.91, 10.02, 27.95], [0.88, 12.96, 27.2], [0.65, 0.25, 27.32], [4.47, 10.87, 26.76], [3.36, 13.46, 26.09], [3.03, 0.84, 26.16], [2.0, 11.11, 25.71], [0.65, 8.46, 39.52], [0.89, 5.87, 39.57], [4.34, 3.49, 39.03], [3.21, 6.45, 38.44], [3.24, 9.01, 38.26], [1.94, 4.26, 37.69], [0.7, 7.14, 37.02], [3.24, 2.07, 37.14], [4.43, 4.95, 36.58], [0.67, 2.8, 35.87], [3.22, 7.84, 35.92], [1.93, 5.68, 35.28], [0.74, 8.59, 34.7], [3.24, 3.54, 34.63], [4.48, 6.43, 34.05], [0.71, 1.69, 33.45], [0.73, 4.27, 33.41], [1.93, 7.14, 32.85], [3.21, 4.98, 32.21], [3.21, 2.42, 32.23], [4.46, 7.89, 31.59], [0.74, 3.11, 31.02], [0.72, 5.71, 31.0], [1.95, 8.58, 30.41], [3.26, 3.82, 29.76], [3.28, 6.41, 29.69], [1.91, 1.65, 29.17], [0.68, 7.15, 28.58], [0.7, 4.57, 28.59], [4.45, 2.39, 27.87], [3.34, 5.35, 27.12], [3.18, 7.89, 27.41], [1.98, 3.2, 26.75], [0.74, 6.02, 26.21], [0.47, 8.61, 26.07], [4.64, 3.58, 25.69]], "largest_force_eV_per_A": 0.069}, "notes_on_the_results": {"warnings": ["ZrO₂'s bare levels, and so the dipole, are those of its partly filled plane, and may be far from a real surface's. So may the line-up, where the crystals hardly bond.", "Alone, the slab of NbGe₂ has rearranged, moving an atom of Ge by 1.3 Å. Its bare levels are that slab's, and the work is measured against it."]}, "run_times": ["structure search with the learned potential PET-MAD and D3 (198 atoms): 765 s on 16 vCPUs (AMD EPYC).", "r²SCAN+rVV10 potentials and edges of a bulk crystal in our DFT code (12 atoms): 8 s on 16 vCPUs (Intel Xeon).", "HSE06 band edges of a bulk crystal in our DFT code (12 atoms): 8 s on 16 vCPUs (AMD EPYC).", "r²SCAN+rVV10 relaxation of a slab in our DFT code, 7 runs (72 to 198 atoms): 148 to 1,594 s each on 16 vCPUs (AMD EPYC, Intel Xeon).", "r²SCAN+rVV10 single point of a slab in our DFT code, 5 runs (72 to 198 atoms): 54 to 479 s each on 16 vCPUs (AMD EPYC, Intel Xeon).", "r²SCAN+rVV10 single point of a slab in our DFT code, 2 runs (198 atoms): 153 to 155 s each on 60 vCPUs (AMD EPYC)."]}